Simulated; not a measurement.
{"formula": "LaAs5", "space_group": "P2_1/m", "property": "orbital make-up of the electronic states", "method": {"name": "r²SCAN, with Löwdin's projections of the states", "program": "our DFT code", "known_error": "In our tests on 61 crystals, our DFT code and VASP agreed within 0.05 eV on a centre and 1 point on a share nine times in ten, but another choice of orbitals often changes a share by 10 to 60% of itself, and typically moves a centre by 0.1 eV, or by 0.3 for an early metal's d and 0.7 for a metal's p."}, "notes": ["Our DFT code projects the states on free atoms' orbitals, made orthogonal by Löwdin's method, and our own script averages over energy, so counts and shares are approximate.", "A shell's centre is the mean energy of the middle 80% of its filled states, over all its element's atoms, and its marks are the means around their 10% and 90% points. Its count includes its share of the bonds, so a formally empty shell has one too.", "Energies are from the valence-band top, and states are counted down to −12 eV, or −17 for La 5d, As 4s and As 4p. A shell may have gaps between its marks, so its centre is a mean and needn't be a level. Weight in a distant band can pull a mark far out, and the centre too.", "The shares of the highest filled and the lowest empty state are means over any states that are degenerate with them. Those within 0.3 eV can differ, since a flatter band nearby can outweigh that state.", "The rest of the states lies in shells that aren't named, such as most elements' outer s, or in no orbital, as between the atoms. Most metals' empty p shells aren't projected on, so their neighbours' counts and shares take in part of that weight.", "The d shell of La is wide enough to take in part of the neighbours' states, so its weight in the filled states can be too high.", "The f shell of La is empty in the free atom, so its count is mixed in from other states, and its weight in the filled states depends much on the projection.", "r²SCAN puts the empty f levels of La too low, so their share of the lowest empty states can be too high."], "caution": "The crystal's structure or ground state is in some doubt; see the notes after the results.", "values": {"filled_shells": {"La 5d": {"electrons_per_atom": 1.9, "centre_eV": -3.16, "lower_mark_eV": null, "upper_mark_eV": -1.0}, "La 4f": {"electrons_per_atom": 0.2, "centre_eV": -1.76, "lower_mark_eV": -4.7, "upper_mark_eV": -0.5}, "As 4s": {"electrons_per_atom": 1.7, "centre_eV": -11.1, "lower_mark_eV": -14.3, "upper_mark_eV": -6.0}, "As 4p": {"electrons_per_atom": 3.4, "centre_eV": -3.51, "lower_mark_eV": -8.5, "upper_mark_eV": -1.3}}, "shares_within_0.3_eV_of_the_valence_band_top_percent": {"As 4p": 82, "La 4f": 6, "La 5d": 6, "As 4s": 3, "the rest": 3}, "shares_within_0.3_eV_of_the_conduction_band_bottom_percent": {"As 4p": 59, "La 5d": 18, "As 4s": 10, "La 4f": 8, "the rest": 5}, "shares_of_the_highest_filled_state_percent": {"As 4p": 82, "La 4f": 10, "La 5d": 3, "As 4s": 2, "the rest": 3}, "shares_of_the_lowest_empty_state_percent": {"As 4p": 67, "As 4s": 12, "La 5d": 9, "La 4f": 7, "the rest": 5}}, "structure": {"cell": {"a": 5.926, "b": 10.431, "c": 10.048, "beta": 105.26}, "sites": [["La", "2e", 0.0907, 0.25, 0.4465], ["La", "2e", 0.1451, 0.25, 0.988], ["As", "2e", 0.5521, 0.25, 0.3516], ["As", "2e", 0.6012, 0.25, 0.8754], ["As", "4f", 0.0693, 0.536, 0.846], ["As", "4f", 0.1383, 0.5447, 0.3824], ["As", "4f", 0.4563, 0.5824, 0.8201], ["As", "4f", 0.4942, 0.5999, 0.3199]], "relaxed_in": "r²SCAN", "starting_structure": "a guess, made by putting other elements into another crystal's structure, and relaxing or resizing it with learned potentials"}, "ground_state": {"method": "r²SCAN", "program": "our DFT code", "energy_above_hull_meV_per_atom": 27, "magnetic_order": "none"}, "notes_on_the_results": {"notes": ["Part of La 5d lies far down, among the s bands, which pull its lower mark down to −10.0 eV, so that isn't given as a value.", "The remaining notes are on the crystal's structure and ground state.", "The crystal's distortion is lost on k-points that miss the zone's boundary, so those of its relaxation were chosen to include that boundary. In our tests on four trihalides with paired chains, that left the semilocal gap about 0.1 eV too wide.", "In r²SCAN, a gap as narrow as this crystal's is often half the real one, or less."]}, "run_times": {"this_property": ["Our DFT code, r²SCAN single point with density of states (24 atoms, 45 k-points, 360-point k-mesh for the density of states): 1.9 min on 16 vCPUs (Intel Xeon)."]}}